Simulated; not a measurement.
{"series": "The 180° wall on (010), with the tetragonal pattern kept and the polar layers in register, moving so that each oxygen stays within its own tetrahedron of cations, in ZrO₂ alloyed with Ti, in arrangement 1", "what_changes": "the share of its Zr that is replaced", "about": "These values are gathered from the members' own records, and the series may have further members that aren't given here. A pair of members is compared in the methods that have both. The methods disagree on it if two put it in opposite orders, each by more than any stated margin, and it's otherwise too close to tell if one is within that margin. Signs are counted likewise. A percentage is null where the mean size is within the margin. Agreement between methods doesn't show that they're right.", "quantities": [{"quantity": "the wall's energy, in mJ/m²", "methods_and_checks": ["Plane-wave PAW DFT at 0 K in the DFT code. The structures are r²SCAN+rVV10's, and the other methods are single points on those, scaled to their own lattices. No directly measured wall energy was found to check these against."], "members": [{"member": "5.6%", "note": "As those two cells relaxed, 3 of their 36 rows moved by over a third of a reversal, so the walls aren't all flat.", "r²SCAN+rVV10": 249.0, "r²SCAN": 227.0, "PBEsol": 247.0, "LDA": 265.0, "HSE06": 218.0}, {"member": "12.5%", "note": "As those two cells relaxed, 1 of their 36 rows moved by over a third of a reversal, so the walls aren't all flat.", "r²SCAN+rVV10": 207.0, "r²SCAN": 176.0, "PBEsol": 213.0, "LDA": 249.0, "HSE06": 162.0}, {"member": "19.4%", "note": "As those two cells relaxed, 6 of their 36 rows moved by over a third of a reversal, so the walls aren't all flat.", "r²SCAN+rVV10": 76.0, "r²SCAN": 55.0, "PBEsol": 97.0, "LDA": 118.0, "HSE06": 41.0}], "agreement": {"margin": 10.0, "all methods": {"on_each_member's_sign": {"agree": 3, "disagree": 0}, "on_each_pair's_order": {"agree": 3, "disagree": 0}}, "r²SCAN against r²SCAN+rVV10": {"on_each_member's_sign": {"agree": 3, "disagree": 0}, "on_each_pair's_order": {"agree": 3, "disagree": 0}, "mean_difference": -24.7, "mean_absolute_difference_as_percent_of_the_mean_size": 13.9, "mean_absolute_difference_in_changes_between_members_as_percent_of_their_mean_size": 5.8}, "PBEsol against r²SCAN+rVV10": {"on_each_member's_sign": {"agree": 3, "disagree": 0}, "on_each_pair's_order": {"agree": 3, "disagree": 0}, "mean_difference": 8.33, "mean_absolute_difference_as_percent_of_the_mean_size": 5.5, "mean_absolute_difference_in_changes_between_members_as_percent_of_their_mean_size": 13.3}, "LDA against r²SCAN+rVV10": {"on_each_member's_sign": {"agree": 3, "disagree": 0}, "on_each_pair's_order": {"agree": 3, "disagree": 0}, "mean_difference": 33.3, "mean_absolute_difference_as_percent_of_the_mean_size": 18.8, "mean_absolute_difference_in_changes_between_members_as_percent_of_their_mean_size": 15.0}, "HSE06 against r²SCAN+rVV10": {"on_each_member's_sign": {"agree": 3, "disagree": 0}, "on_each_pair's_order": {"agree": 3, "disagree": 0}, "mean_difference": -37.0, "mean_absolute_difference_as_percent_of_the_mean_size": 20.9, "mean_absolute_difference_in_changes_between_members_as_percent_of_their_mean_size": 8.1}}}]}